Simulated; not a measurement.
{"subject": "a clean grain boundary", "material": "IrAl (CsCl type)", "boundary": "Σ5 (210)[001] symmetric tilt boundary", "method": "Plane-wave PAW DFT in our DFT code, at 0 K, without vibrations or spin–orbit coupling. The cell is a periodic bicrystal of 68 atoms, with two equivalent boundaries about 12 Å apart. r²SCAN relaxed its atoms (to 0.01 eV/Å, from a shaken start in place of the program's test for saddles) and its third vector, with the other two held at r²SCAN's bulk lattice. The boundary's energy is the bicrystal's excess over the perfect crystal, on the same k-points in the plane. The work of separation is the energy to part one boundary into two faces in the same repeat, so it has no plastic work and no larger reconstruction. The faces are as the cut leaves them, and may keep part of the boundary. r²SCAN relaxed the faces on a coarser mesh, and their energy is on the bicrystal's. The values in PBEsol and RPBE are single points on r²SCAN's structures, scaled evenly to each method's own bulk volume. The bicrystal's mesh has 90 k-points, a Gaussian smearing of 0.15 eV is extrapolated to none, and the smooth cutoff's middle is 570 eV in r²SCAN, 450 eV in PBEsol and 450 eV in RPBE. The search for lower electronic states was on for these energies.", "search": "Potentials only proposed the structures. 720 trials, many with annealing, varied the grains' slide and the boundary's number of atoms, in repeats of up to 3 coincidence cells, at the crystal's own composition. Most ran on the learned potential NEP89, and the learned potential PET-MAD ranked the best. The first two searches, which were independent, ended on the same energy. r²SCAN relaxed 3 candidates, and this is the lowest that ended soundly, or the simplest within 0.003 J/m² plus 0.7% of it. The cut is the weakest that the potential found among 58 flat and wavy ones, with the two weakest compared in r²SCAN.", "lab_check": "Our energies of conducting compounds' boundaries have no lab check, as we found no usable measurement.", "our_tests": "These are of samples from all our crystals. Of 62 boundaries searched again, about three times as long and from other seeds, 4 fell by 3 to 5% in energy and no other by over 1%. In 30, grains 1.7 times as thick changed the energy by 1.3% on average (at most 6.5%), and the excess volume by 0.03 Å (10% of its mean). Relaxing 13 again, with no symmetry and the program's own tolerances and test for saddles, left 12 within 0.5%, while one grain of the other transformed. On six, VASP's r²SCAN was within 3% of our DFT code's in the work of separation, and in the energy within 4%, or 0.003 J/m² for a twin of 0.02.", "doubts": ["Its work of separation is an upper bound, as a larger repeat or a further search may find a weaker cut."], "geometry": {"relation": "The upper grain is the lower one turned by 180° about the boundary's normal.", "disorientation_deg": 36.9, "lower_grain's_directions": {"x": "[001]", "y": "[1-20]"}, "r²SCAN_lattice_constants_A": [2.994, 2.994, 2.994], "in_series": ["symmetric tilt about [001], at 53.1° (the tilt angle, which is 0° on (100))", "symmetric tilt about [11-2], at 101.5° (the tilt angle, which is 0° on (1-10))", "the misorientation of the (310) twin, on other planes through [001], at 45.0° (the plane's inclination to (310))"]}, "boundary_energy_J_m2": {"r²SCAN": 1.475, "PBEsol": 1.431, "RPBE": 1.252}, "work_of_separation_J_m2": {"r²SCAN": 3.51, "PBEsol": 3.73, "RPBE": 2.88}, "agreement": "The methods agree on the sign of the boundary's energy, and span 15% of r²SCAN's value. The methods agree on the sign of the work of separation, and span 24% of r²SCAN's value.", "r²SCAN_form": {"about": "A bond joins unlike atoms within 3.24 Å, so any between like atoms go uncounted. An atom is disturbed if its nearest shells, of twelve or more atoms, lie, as a root mean square, over a tenth of the shortest bond from their places in either grain. A hole's radius is the distance from its middle to the nearest nucleus. Counts are for one boundary.", "excess_volume_A3_per_A2": 0.44, "repeat_in_coincidence_cells": 2, "repeat's_area_A2": 40.1, "the_boundary's_plane_is": "no mirror or glide plane", "disturbed_atoms_per_nm2": 42.4, "net_bonds_missing_per_nm2": 10.0, "bonds_cut_in_separation_per_nm2": 32.4, "shortest_distances_A": {"bicrystal": {"Al–Al": 2.71, "Al–Ir": 2.41, "Ir–Ir": 2.64}, "bulk": {"Al–Al": 2.99, "Al–Ir": 2.59, "Ir–Ir": 2.99}}, "roomiest_hole's_radius_A": {"bicrystal": 2.13, "bulk": 1.67}}, "r²SCAN_sites": {"about": "The 12 most disturbed of the boundary's unlike sites, and then the bulk's.", "columns": ["element", "height_over_the_boundary_A", "in_each_repeat", "bonds", "shortest_bond_A", "mean_bond_A", "voronoi_volume_A3", "bader_charge_e"], "rows": [["Al", 0.59, 1, 6, 2.41, 2.84, 15.8, 1.8], ["Ir", 0.83, 1, 8, 2.48, 2.77, 15.3, -1.97], ["Ir", -0.54, 1, 6, 2.48, 2.52, 14.1, -2.25], ["Ir", -0.48, 1, 7, 2.49, 2.56, 14.0, -2.6], ["Al", -0.72, 2, 9, 2.57, 2.82, 15.9, 2.14], ["Ir", -1.8, 1, 6, 2.53, 2.58, 14.5, -1.97], ["Ir", -1.81, 1, 7, 2.41, 2.56, 14.0, -2.57], ["Al", 1.44, 2, 7, 2.48, 2.56, 13.6, 2.26], ["Ir", 1.93, 1, 9, 2.53, 2.73, 14.8, -2.46], ["Al", 2.74, 2, 7, 2.48, 2.56, 13.4, 2.27], ["Al", -2.42, 2, 8, 2.51, 2.58, 13.7, 2.29], ["Ir", 3.38, 1, 9, 2.58, 2.66, 13.6, -2.57], ["Ir", "bulk", null, 8, 2.59, 2.59, 13.4, -2.33], ["Al", "bulk", null, 8, 2.59, 2.59, 13.4, 2.33]]}, "r²SCAN_other_forms": [{"repeat_in_coincidence_cells": 2, "boundary_energy_J_m2": 1.495, "excess_volume_A3_per_A2": 0.44}, {"repeat_in_coincidence_cells": 1, "boundary_energy_J_m2": 1.614, "excess_volume_A3_per_A2": 0.56}], "r²SCAN_structure": {"about": "The relaxed bicrystal, in Cartesian Å. One boundary lies at z = 11.82, and the other at about 0.", "cell": [[5.987, 0.0, 0.0], [2.994, 6.694, 0.0], [0.0, 0.0, 23.635]], "atoms": ["Al 4.49 6.00 0.59", "Ir 7.48 6.06 0.83", "Al 3.05 1.44 1.44", "Al 5.93 1.44 1.44", "Ir 4.49 3.59 1.93", "Ir 7.48 3.43 1.98", "Al 6.03 5.43 2.74", "Al 2.95 5.43 2.74", "Ir 1.50 0.74 3.38", "Ir 4.49 0.76 3.44", "Al 5.98 2.81 3.97", "Al 3.00 2.81 3.97", "Ir 4.49 4.80 4.72", "Ir 7.48 4.78 4.75", "Al 6.00 0.13 5.40", "Al 2.99 0.13 5.40", "Ir 4.49 2.14 6.03", "Ir 1.50 2.15 6.04", "Al 3.00 4.13 6.78", "Al 5.98 4.13 6.78", "Ir 7.48 6.16 7.36", "Ir 4.49 6.17 7.37", "Al 2.99 1.51 8.08", "Al 5.99 1.51 8.08", "Ir 4.49 3.48 8.74", "Ir 7.48 3.50 8.76", "Al 5.99 5.55 9.40", "Al 2.99 5.55 9.40", "Ir 4.49 0.89 10.01", "Ir 1.50 0.84 10.02", "Al 6.02 2.77 11.10", "Al 2.96 2.77 11.10", "Ir 4.49 4.82 11.28", "Ir 7.48 4.89 11.34", "Al 4.49 0.70 12.41", "Ir 1.50 0.64 12.65", "Al 5.93 5.25 13.25", "Al 3.05 5.25 13.25", "Ir 4.49 3.11 13.75", "Ir 1.50 3.27 13.79", "Al 2.95 1.27 14.56", "Al 6.03 1.27 14.56", "Ir 7.48 5.95 15.20", "Ir 4.49 5.93 15.25", "Al 3.00 3.89 15.79", "Al 5.98 3.89 15.79", "Ir 4.49 1.90 16.54", "Ir 1.50 1.92 16.56", "Al 2.99 6.57 17.22", "Al 6.00 6.57 17.22", "Ir 4.49 4.55 17.85", "Ir 7.48 4.54 17.86", "Al 5.98 2.56 18.60", "Al 3.00 2.56 18.60", "Ir 1.50 0.53 19.18", "Ir 4.49 0.52 19.18", "Al 5.99 5.18 19.90", "Al 2.99 5.18 19.90", "Ir 4.49 3.21 20.56", "Ir 1.50 3.20 20.58", "Al 2.99 1.15 21.22", "Al 5.99 1.15 21.22", "Ir 4.49 5.81 21.82", "Ir 7.48 5.85 21.83", "Al 2.96 3.93 22.91", "Al 6.02 3.93 22.91", "Ir 4.49 1.87 23.09", "Ir 1.50 1.80 23.16"]}, "run_times": ["search for the boundary's low forms, on the learned potential NEP89 (in LAMMPS) and the learned potential PET-MAD, 2 runs: 335 to 415 s each on 16 vCPUs (AMD EPYC).", "r²SCAN relaxation of the bulk, in our DFT code (2 atoms): 16 s on 16 vCPUs (AMD EPYC).", "r²SCAN relaxation of one form of the boundary, with single points of it and of the perfect crystal, in our DFT code, 3 runs (36 to 68 atoms): 72 to 200 s each on 16 vCPUs (AMD EPYC).", "r²SCAN single points of the bicrystal and the perfect crystal, in our DFT code, 3 runs (36 to 68 atoms): 145 to 300 s each on 16 vCPUs (AMD EPYC).", "search for the weakest cut, on the learned potential PET-MAD (68 atoms): 46 s on 16 vCPUs (AMD EPYC).", "r²SCAN relaxation and single point of the cleaved cell, in our DFT code, 2 runs (68 atoms): 639 to 678 s each on 16 vCPUs (AMD EPYC).", "PBEsol relaxation of the bulk, in our DFT code (2 atoms): 14 s on 16 vCPUs (AMD EPYC).", "PBEsol single points of the bicrystal and the perfect crystal, in our DFT code (68 atoms): 123 s on 16 vCPUs (AMD EPYC).", "PBEsol single point of the cleaved cell, in our DFT code (68 atoms): 196 s on 16 vCPUs (AMD EPYC).", "RPBE relaxation of the bulk, in our DFT code (2 atoms): 12 s on 16 vCPUs (AMD EPYC).", "RPBE single points of the bicrystal and the perfect crystal, in our DFT code (68 atoms): 113 s on 16 vCPUs (AMD EPYC).", "RPBE single point of the cleaved cell, in our DFT code (68 atoms): 330 s on 16 vCPUs (Intel Xeon)."]}